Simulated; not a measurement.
{"material": "R-3m Ba₃V₂O₈(0001) on Pnna BiNbO₄(010)", "family": "junctions of semiconductors and insulators", "design": {"substrate": "BiNbO4", "film": "Ba3V2O8", "fit": 1}, "method": "One abrupt interface between two stoichiometric slabs in vacuum, at 0 K, with the film strained to the substrate. Indices are on the axes of each space group's standard setting. Each crystal was relaxed beforehand in r²SCAN+rVV10 in VASP. The learned potential PET-MAD ranked its faces and endings, and with D3 chose the arrangement, and but for magnetic metals and some other magnets set the film's thinning and inner displacements and each slab's far face, which DFT holds as they are. r²SCAN+rVV10 in our DFT code (PAW, 480 eV, dipole correction) relaxed up to 6 Å on each side of the interface, and the same atoms of each slab alone, for up to three pairs of endings. The values are those of the pair with the highest work of separation less the cost of its two cuts, which is the potential's less what the bare slabs gain in DFT. Band edges are those of the unstrained bulk crystals in HSE06, plus any spin–orbit shift from r²SCAN in VASP, lined up by the atoms' potentials in each slab's middle, and followed to the interface along any field there.", "check_against_measurements": {"summary": "The valence offsets were compared with published measurements on 103 pairs, whatever face was measured, and the conduction offsets on 40, many of them derived from measured gaps. They were 0.91 and 0.93 eV off (root mean square). Half of the valence offsets were within 0.38 eV, but 19 missed by over 1 eV, and the worst by 3.9 eV. Sorted afterwards, those with a face that is said to be made neutral by a partly filled plane, or with a warning of a field, did no better than predicting no change, and those with a gap of over 6 eV were about 1.2 eV off. The work and the dipole are unchecked. About a fifth of the library was added after this comparison: most of its magnets, ordered alloys and semimetals, every crystal of over 24 atoms, and those with Pr, Nd or a noble gas.", "properties": {"valence offset": {"bar": "missed, with a mean error in a change of 0.92 eV, against a bar of 0.35 and 1.76 for predicting no change", "least_change_taken_as_resolved": "0.95 eV"}, "conduction offset": {"bar": "missed, with a mean error in a change of 0.70 eV, against a bar of 0.35 and 1.42 for predicting no change", "least_change_taken_as_resolved": "0.95 eV"}}}, "warnings": ["Nothing tests how far the two crystals would react in time, or whether this interface could be grown. Other faces, endings or oxygen contents can give very different values."], "caution": "Some of these results are doubtful; see the notes after them.", "substrate": {"formula": "BiNbO4", "space_group": "Pnna", "lattice_lengths_A": [5.681, 11.672, 4.98], "face": "(010)", "cells_in_the_ending": 1, "outer_planes_before_relaxing": "Bi, O₂ at 1.2 Å, O₂ at 2.2 Å, Nb₂ at 2.9 Å (the cut goes through a plane of Bi₂, and leaves it partly filled, with Bi)", "on_the_relaxed_bare_face": "each element's outermost atom lies at a depth of 0.0 Å for Bi, 0.5 Å for O and 2.1 Å for Nb", "hse06_gap_eV": 4.14, "r2scan_rvv10_gap_without_spin_orbit_coupling_eV": 3.42, "spin_orbit_coupling_included": true, "bare_ionisation_energy_eV": 5.97, "bare_electron_affinity_eV": 1.83}, "film": {"formula": "Ba3V2O8", "space_group": "R-3m", "lattice_lengths_A": [5.751, 5.751, 21.286], "face": "(0001)", "cells_in_the_ending": 1, "outer_planes_before_relaxing": "Ba, O₃ at 0.6 Å, V at 1.2 Å, BaO₂ at 2.7 Å", "on_the_relaxed_bare_face": "each element's outermost atom lies at a depth of 0.0 Å for Ba, 0.4 Å for O and 1.1 Å for V", "note": "The lattice lengths are the unstrained crystal's, and the bare levels the strained film's.", "hse06_gap_eV": 5.34, "r2scan_rvv10_gap_without_spin_orbit_coupling_eV": 4.16, "spin_orbit_coupling_included": true, "bare_ionisation_energy_eV": 5.43, "bare_electron_affinity_eV": 0.09}, "fit": "2 cells of Ba₃V₂O₈(0001) on 2 of BiNbO₄(010), with [1-210] along [100], in 56.6 Å² and 174 atoms; the film is strained by +0.0% and −1.2% in the plane and +0.7% along its normal", "values": {"valence_offset_eV": -0.01, "conduction_offset_eV": 1.19, "work_of_separation_J_per_m2": 0.81, "shortest_distance_across_A": 2.2, "interface_dipole_eV": -0.56, "alignment": "between types I and II, as the two valence edges are nearly level"}, "standard_errors": {}, "definitions": {"valence_offset_eV": "The film's valence edge less the substrate's.", "conduction_offset_eV": "The film's conduction edge less the substrate's.", "work_of_separation_J_per_m2": "The energy to part the interface into two relaxed slabs, with the film still strained.", "shortest_distance_across_A": "The shortest distance between an atom of the substrate and one of the film.", "interface_dipole_eV": "How far joining raises the film's levels against the substrate's, from where a common vacuum level puts them."}, "search": ["the learned potential PET-MAD, with D3's dispersion, relaxed 32 placings, and has a work of separation of 0.80 J/m² for this one", "BiNbO₄ ends, before relaxing and in one cell of its face, in Bi, O₂ at 1.2 Å, O₂ at 2.2 Å, Nb₂ at 2.9 Å (the cut goes through a plane of Bi₂, and leaves it partly filled, with Bi)", "Ba₃V₂O₈ ends, before relaxing and in one cell of its face, in Ba, O₃ at 0.6 Å, V at 1.2 Å, BaO₂ at 2.7 Å"], "other_endings": [], "bonding": "shortest distance across 2.20 Å (O–Bi, the film's atom first); contacts within 1.17 times their covalent radii and 0.7 Å of both atoms' shortest: O–Bi 3.5 per nm² at 2.20–2.39 Å, Ba–O 12.4 per nm² at 2.53–3.04 Å", "structure": {"cell_A": [[0.0, 5.681, 0.0], [-9.96, 0.0, 0.0], [0.0, 0.0, 57.6]], "symbols": "Bi O O O O Nb Nb O O O O Bi Bi O O O O Nb Nb O O O O Bi Bi O O O O Nb Nb O O O O Bi Bi O O O O Nb Nb O O O O Bi Bi O O O O Nb Nb O O O O Bi Bi O O O O Nb Nb O O O O Bi Bi O O O O Nb Nb O O O O Bi Bi O O O O Nb Nb O O O O Bi Ba O O O V O Ba O V O O O Ba Ba O O O V O Ba O V O O O Ba Ba O O O V O Ba O V O O O Ba Ba O O O V O Ba O V O O O Ba Ba O O O V O Ba O V O O O Ba Ba O O O V O Ba O V O O O Ba", "substrate_atoms": 96, "positions_from_the_learned_potential_A": [[-1.4, 4.16, 7.07], [-4.69, 5.04, 7.79], [-0.61, 2.34, 7.64], [-2.52, 0.7, 8.85], [-2.39, 3.71, 8.86], [-1.27, 1.89, 9.41], [-3.86, 4.85, 9.53], [-5.0, 0.7, 10.19], [-9.89, 3.49, 10.17], [-2.94, 5.19, 11.28], [-2.09, 2.36, 11.18], [-1.37, 4.26, 12.38], [-3.61, 1.42, 12.38], [-2.07, 0.47, 13.53], [-2.91, 3.31, 13.53], [-0.02, 4.88, 14.62], [-4.96, 2.04, 14.62], [-3.73, 3.7, 15.29], [-1.24, 0.86, 15.29], [-2.47, 4.88, 15.96], [-2.51, 2.04, 15.96], [-0.42, 0.47, 17.06], [-4.56, 3.31, 17.06], [-1.12, 4.26, 18.21], [-3.86, 1.42, 18.21], [-4.56, 5.21, 19.37], [-0.42, 2.37, 19.37], [-2.51, 0.8, 20.46], [-2.47, 3.64, 20.46], [-1.24, 1.98, 21.13], [-3.73, 4.82, 21.13], [-4.96, 0.8, 21.8], [-0.02, 3.64, 21.8], [-2.91, 5.21, 22.89], [-2.07, 2.37, 22.89], [-1.37, 4.26, 24.05], [-3.61, 1.42, 24.05], [-2.06, 0.47, 25.22], [-2.9, 3.33, 25.23], [-0.19, 4.68, 26.43], [-4.81, 1.9, 26.26], [-3.77, 3.68, 27.0], [-1.19, 0.77, 26.98], [-2.68, 5.01, 27.74], [-2.37, 2.11, 27.64], [-0.5, 0.43, 28.8], [-4.5, 3.12, 28.69], [-3.69, 1.26, 29.48], [-6.38, 4.16, 7.07], [-9.67, 5.04, 7.79], [-5.59, 2.34, 7.64], [-7.5, 0.7, 8.85], [-7.37, 3.71, 8.86], [-6.25, 1.89, 9.41], [-8.84, 4.85, 9.53], [-0.02, 0.7, 10.19], [-4.91, 3.49, 10.17], [-7.92, 5.19, 11.28], [-7.07, 2.36, 11.18], [-6.35, 4.26, 12.38], [-8.59, 1.42, 12.38], [-7.05, 0.47, 13.53], [-7.89, 3.31, 13.53], [-5.0, 4.88, 14.62], [-9.93, 2.04, 14.62], [-8.71, 3.7, 15.29], [-6.22, 0.86, 15.29], [-7.44, 4.88, 15.96], [-7.49, 2.04, 15.96], [-5.4, 0.47, 17.06], [-9.54, 3.31, 17.06], [-6.1, 4.26, 18.21], [-8.84, 1.42, 18.21], [-9.54, 5.21, 19.37], [-5.4, 2.37, 19.37], [-7.49, 0.8, 20.46], [-7.44, 3.64, 20.46], [-6.22, 1.98, 21.13], [-8.71, 4.82, 21.13], [-9.93, 0.8, 21.8], [-5.0, 3.64, 21.8], [-7.89, 5.21, 22.89], [-7.05, 2.37, 22.89], [-6.35, 4.26, 24.05], [-8.59, 1.42, 24.05], [-7.04, 0.48, 25.18], [-7.91, 3.35, 25.22], [-5.15, 4.73, 26.29], [-9.79, 1.86, 26.37], [-8.68, 3.66, 27.02], [-6.15, 0.81, 26.91], [-7.59, 5.01, 27.68], [-7.31, 2.1, 27.56], [-5.38, 0.41, 28.67], [-9.26, 3.13, 28.81], [-8.66, 1.22, 29.55], [-8.38, 2.44, 50.53], [-5.85, 3.81, 50.08], [-5.88, 1.05, 50.07], [-3.47, 2.4, 50.05], [-5.07, 2.43, 49.47], [-3.4, 5.26, 48.06], [-6.73, 5.27, 47.97], [-5.1, 2.43, 47.75], [-3.41, 5.26, 46.35], [-7.57, 1.03, 45.76], [-7.61, 3.8, 45.76], [-5.02, 5.29, 45.77], [-5.07, 2.42, 45.19], [-6.73, 5.27, 43.54], [-4.23, 0.97, 42.96], [-4.2, 3.88, 42.97], [-6.79, 2.39, 42.96], [-3.41, 5.27, 42.36], [-6.72, 5.25, 40.93], [-5.07, 2.42, 40.79], [-8.41, 2.43, 40.66], [-6.73, 5.26, 39.22], [-5.91, 3.87, 38.62], [-5.95, 0.96, 38.62], [-8.34, 5.29, 38.63], [-3.41, 5.26, 38.05], [-5.07, 2.43, 36.4], [-7.55, 0.97, 35.82], [-7.52, 3.88, 35.83], [-5.13, 5.23, 35.81], [-6.73, 5.27, 35.21], [-5.06, 1.97, 33.8], [-3.55, 4.9, 33.65], [-6.7, 5.05, 33.53], [-5.27, 1.8, 32.14], [-4.74, 0.31, 31.45], [-4.27, 2.93, 31.33], [-6.87, 2.12, 31.61], [-6.45, 4.31, 30.27], [-3.4, 5.28, 50.53], [-0.87, 0.97, 50.08], [-0.9, 3.89, 50.07], [-8.45, 5.24, 50.05], [-0.09, 5.27, 49.47], [-8.38, 2.42, 48.06], [-1.75, 2.43, 47.97], [-0.12, 5.27, 47.75], [-8.39, 2.42, 46.35], [-2.59, 3.87, 45.76], [-2.63, 0.96, 45.76], [-0.04, 2.45, 45.77], [-0.09, 5.26, 45.19], [-1.75, 2.43, 43.54], [-9.21, 3.81, 42.96], [-9.18, 1.04, 42.97], [-1.81, 5.23, 42.96], [-8.39, 2.43, 42.36], [-1.74, 2.41, 40.93], [-0.09, 5.26, 40.79], [-3.43, 5.28, 40.66], [-1.75, 2.42, 39.22], [-0.93, 1.03, 38.62], [-0.97, 3.8, 38.62], [-3.36, 2.45, 38.63], [-8.39, 2.42, 38.05], [-0.09, 5.27, 36.4], [-2.57, 3.81, 35.82], [-2.54, 1.04, 35.83], [-0.15, 2.39, 35.81], [-1.75, 2.43, 35.22], [-9.86, 0.11, 33.76], [-8.51, 2.74, 33.68], [-1.72, 2.63, 33.55], [-0.24, 0.26, 32.12], [-9.22, 4.86, 31.24], [-9.79, 1.82, 31.37], [-1.84, 5.55, 31.74], [-1.45, 3.76, 29.99]], "relaxed_positions_A": [[-1.4, 4.16, 7.07], [-4.69, 5.04, 7.79], [-0.61, 2.34, 7.64], [-2.52, 0.7, 8.85], [-2.39, 3.71, 8.86], [-1.27, 1.89, 9.41], [-3.86, 4.85, 9.53], [-5.0, 0.7, 10.19], [-9.89, 3.49, 10.17], [-2.94, 5.19, 11.28], [-2.09, 2.36, 11.18], [-1.37, 4.26, 12.38], [-3.61, 1.42, 12.38], [-2.07, 0.47, 13.53], [-2.91, 3.31, 13.53], [-0.02, 4.88, 14.62], [-4.96, 2.04, 14.62], [-3.73, 3.7, 15.29], [-1.24, 0.86, 15.29], [-2.47, 4.88, 15.96], [-2.51, 2.04, 15.96], [-0.42, 0.47, 17.06], [-4.56, 3.31, 17.06], [-1.12, 4.26, 18.21], [-3.86, 1.42, 18.21], [-4.56, 5.21, 19.37], [-0.42, 2.37, 19.37], [-2.51, 0.8, 20.46], [-2.47, 3.64, 20.46], [-1.24, 1.98, 21.13], [-3.73, 4.82, 21.13], [-4.96, 0.8, 21.8], [-0.02, 3.64, 21.8], [-2.91, 5.21, 22.89], [-2.07, 2.37, 22.89], [-1.37, 4.26, 24.05], [-3.61, 1.42, 24.05], [-2.06, 0.47, 25.21], [-2.89, 3.32, 25.23], [-0.18, 4.69, 26.43], [-4.83, 1.9, 26.25], [-3.77, 3.66, 27.0], [-1.19, 0.75, 26.99], [-2.67, 4.99, 27.74], [-2.39, 2.09, 27.64], [-0.5, 0.45, 28.8], [-4.52, 3.12, 28.68], [-3.7, 1.27, 29.51], [-6.38, 4.16, 7.07], [-9.67, 5.04, 7.79], [-5.59, 2.34, 7.64], [-7.5, 0.7, 8.85], [-7.37, 3.71, 8.86], [-6.25, 1.89, 9.41], [-8.84, 4.85, 9.53], [-0.02, 0.7, 10.19], [-4.91, 3.49, 10.17], [-7.92, 5.19, 11.28], [-7.07, 2.36, 11.18], [-6.35, 4.26, 12.38], [-8.59, 1.42, 12.38], [-7.05, 0.47, 13.53], [-7.89, 3.31, 13.53], [-5.0, 4.88, 14.62], [-9.93, 2.04, 14.62], [-8.71, 3.7, 15.29], [-6.22, 0.86, 15.29], [-7.44, 4.88, 15.96], [-7.49, 2.04, 15.96], [-5.4, 0.47, 17.06], [-9.54, 3.31, 17.06], [-6.1, 4.26, 18.21], [-8.84, 1.42, 18.21], [-9.54, 5.21, 19.37], [-5.4, 2.37, 19.37], [-7.49, 0.8, 20.46], [-7.44, 3.64, 20.46], [-6.22, 1.98, 21.13], [-8.71, 4.82, 21.13], [-9.93, 0.8, 21.8], [-5.0, 3.64, 21.8], [-7.89, 5.21, 22.89], [-7.05, 2.37, 22.89], [-6.35, 4.26, 24.05], [-8.59, 1.42, 24.05], [-7.04, 0.47, 25.17], [-7.91, 3.34, 25.21], [-5.13, 4.73, 26.27], [-9.82, 1.88, 26.38], [-8.68, 3.65, 27.02], [-6.15, 0.79, 26.91], [-7.57, 4.99, 27.66], [-7.33, 2.08, 27.55], [-5.37, 0.41, 28.67], [-9.24, 3.14, 28.83], [-8.67, 1.23, 29.57], [-8.39, 2.44, 50.54], [-5.86, 3.82, 50.09], [-5.89, 1.06, 50.08], [-3.48, 2.41, 50.05], [-5.08, 2.43, 49.47], [-3.4, 5.26, 48.07], [-6.73, 5.27, 47.98], [-5.11, 2.44, 47.76], [-3.42, 5.26, 46.35], [-7.58, 1.04, 45.77], [-7.62, 3.81, 45.76], [-5.03, 5.29, 45.78], [-5.08, 2.42, 45.2], [-6.74, 5.28, 43.55], [-4.24, 0.98, 42.97], [-4.21, 3.89, 42.98], [-6.8, 2.4, 42.96], [-3.42, 5.28, 42.37], [-6.73, 5.26, 40.94], [-5.08, 2.43, 40.8], [-8.42, 2.44, 40.66], [-6.74, 5.26, 39.23], [-5.92, 3.88, 38.63], [-5.96, 0.97, 38.62], [-8.35, 5.29, 38.64], [-3.42, 5.27, 38.05], [-5.08, 2.44, 36.4], [-7.56, 0.98, 35.83], [-7.53, 3.89, 35.83], [-5.14, 5.24, 35.82], [-6.74, 5.28, 35.22], [-5.06, 1.98, 33.81], [-3.56, 4.9, 33.65], [-6.7, 5.05, 33.53], [-5.28, 1.82, 32.15], [-4.75, 0.33, 31.44], [-4.28, 2.96, 31.34], [-6.88, 2.13, 31.62], [-6.46, 4.32, 30.27], [-3.41, 5.28, 50.54], [-0.88, 0.98, 50.09], [-0.91, 3.9, 50.08], [-8.46, 5.25, 50.05], [-0.1, 5.27, 49.47], [-8.38, 2.42, 48.07], [-1.75, 2.43, 47.98], [-0.13, 5.28, 47.76], [-8.4, 2.42, 46.35], [-2.6, 3.88, 45.77], [-2.64, 0.97, 45.76], [-0.05, 2.45, 45.78], [-0.1, 5.27, 45.2], [-1.76, 2.44, 43.55], [-9.22, 3.82, 42.97], [-9.19, 1.05, 42.98], [-1.82, 5.24, 42.96], [-8.4, 2.44, 42.37], [-1.75, 2.42, 40.94], [-0.1, 5.27, 40.8], [-3.44, 5.28, 40.66], [-1.76, 2.42, 39.23], [-0.94, 1.04, 38.63], [-0.98, 3.81, 38.62], [-3.37, 2.45, 38.64], [-8.4, 2.42, 38.05], [-0.1, 5.28, 36.4], [-2.58, 3.82, 35.83], [-2.55, 1.05, 35.83], [-0.16, 2.4, 35.82], [-1.76, 2.43, 35.23], [-9.85, 0.1, 33.77], [-8.52, 2.76, 33.68], [-1.73, 2.63, 33.55], [-0.25, 0.25, 32.13], [-9.22, 4.85, 31.25], [-9.8, 1.81, 31.37], [-1.85, 5.53, 31.76], [-1.44, 3.75, 30.0]], "largest_force_eV_per_A": 0.042}, "notes_on_the_results": {"known_limit": "Our DFT code often warns that a k-mesh, which is shifted off Γ, lacks the crystal's symmetry. For 107 bulk crystals with that warning, the HSE06 gaps were within 0.1 eV of VASP's. Its effect on the slabs is untested. BiNbO₄'s gap here, which adds spin–orbit shifts from r²SCAN in VASP to HSE06's edges at a set of k-points, is probably wider than HSE06's own. ", "warnings": ["BiNbO₄'s bare levels, and so the dipole, are those of its partly filled plane, and may be far from a real surface's. So may the line-up, where the crystals hardly bond.", "The joined cell has rearranged, moving an atom of Ba in Ba₃V₂O₈ by 1.6 Å, and another search could end elsewhere."]}, "run_times": ["structure search with the learned potential PET-MAD and D3 (174 atoms): 574 s on 16 vCPUs (AMD EPYC).", "r²SCAN+rVV10 potentials and edges of a bulk crystal in our DFT code, 2 runs (13 to 24 atoms): 6 s each on 16 vCPUs (AMD EPYC).", "HSE06 band edges of a bulk crystal in our DFT code (24 atoms): 8 s on 60 vCPUs (AMD EPYC).", "HSE06 band edges of a bulk crystal in our DFT code (13 atoms): 21 s on 16 vCPUs (AMD EPYC).", "r²SCAN+rVV10 relaxation of a slab in our DFT code, 3 runs (78 to 174 atoms): 58 to 539 s each on 16 vCPUs (AMD EPYC).", "r²SCAN+rVV10 single point of a slab in our DFT code, 3 runs (78 to 174 atoms): 91 to 135 s each on 16 vCPUs (AMD EPYC, Intel Xeon)."]}